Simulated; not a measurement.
{"title": "Diffusion of Pt through Ta₂C, as an interstitial", "series": ["Guests in Ta₂C, between the sites", "Pt in conducting carbides, between the sites"], "method": "Plane-wave PAW DFT in our DFT code, in a neutral periodic cell of the ideal crystal, of fixed size, at 0 K, with no zero-point energy or spin–orbit coupling. The learned potentials PET-MAD-S 1.6 and PET-OMat-S 1.0 proposed starting structures, and give none of the values. r²SCAN relaxed them with quicker settings: a 2×2×2 k-mesh, a smearing of 0.2 eV, coarser grids, larger cores for a host's late metals, and plane waves that fade out around 390 eV. r²SCAN's energies are single points at those structures, on a 6×6×6 mesh (interpolated from a coarser one) with that cutoff at 570 eV and a search for lower electronic and magnetic states, and are extrapolated from a smearing of 0.1 eV to none. PBEsol, RPBE and optB86b-vdW gave single points on the coarse mesh, with spin only where r²SCAN has moments and with those structures stretched to each one's own lattice, and take r²SCAN's correction for the mesh. Tantalum has 13 valence electrons.", "search": "As the barrier was high, each potential led a search of its own. In the one that is kept, the potential found 19 forms and tried 110 paths between them. Over both, r²SCAN made 57 relaxations, screened the saddles that could matter by single points, and made 35 climbing-image elastic bands, from bent starts. No saddle's vibrations were calculated. The search lets the guest push out a host atom that stays near, but adds no other defect to the ideal crystal. This is diffusion through the perfect lattice, while in a real film grain boundaries are often much faster.", "definitions": "The migration barrier is the highest saddle of the lowest path found on which the guest can travel without end, over the defect's lowest form. The highest saddle over the guest's own element is the solution energy plus the barrier. The guest comes from face-centred cubic Pt. The host's formation energy takes its carbon from diamond. A relaxation volume is by how much the defect would swell the crystal at a fixed shape (which the bulk modulus also assumes), and directions are on the conventional cell's three axes.", "known_errors": "Interstitials' barriers in compounds haven't been checked against measurements. In tests, a final mesh 1.6 times as dense moved 9 barriers by 0.01 eV on average (0.4% of their size, and 0.03 eV at most), and 21 vacancies' formation energies by 0.03 eV on average (1.4% of their size, and 0.13 eV at most). Cells of twice the size moved 14 barriers by 0.09 eV on average (3.0% of their size, and 0.39 eV at most), and 12 vacancies' formation energies by 0.07 eV on average (2.3% of their size, and 0.29 eV at most). VASP in our DFT code's place moved 7 barriers by 0.01 eV on average (0.3% of their size, and 0.02 eV at most), and 4 vacancies' formation energies by 0.01 eV on average (0.3% of their size, and 0.02 eV at most). The search can miss a lower path or form. Of 53 routes that a test searched again, twice as hard and with other potentials, 4 ended with a saddle or a resting form over 0.1 eV lower, and 2 with one that much higher, by up to 23% of the barrier. ", "host": {"name": "Ta₂C", "structure": "anti-CdI₂ type", "space_group": "P-3m1 (164)", "r²SCAN lattice constants, Å": [3.11, 3.11, 4.942], "r²SCAN bulk modulus, GPa": 270, "supercell": "108 sites, at least 11.85 Å from their images", "formation energy, eV per atom": {"r²SCAN": -0.73, "PBEsol": -0.67, "RPBE": -0.66, "optB86b-vdW": -0.66}, "r²SCAN mean Bader charges, e": {"Ta": 1.0, "C": -2.0}, "r²SCAN chemical potentials, in eV from the pure elements'": {"Ta-rich": {"Ta": 0.0, "C": -2.19}, "C-rich": {"Ta": -1.1, "C": 0.0}}}, "values": {"migration barrier, eV": {"r²SCAN": 3.75, "PBEsol": 3.64, "RPBE": 3.5, "optB86b-vdW": 3.53}, "solution energy, eV": {"r²SCAN": 5.36, "PBEsol": 4.98, "RPBE": 5.02, "optB86b-vdW": 4.99}, "highest saddle over the guest's own element, eV": {"r²SCAN": 9.1, "PBEsol": 8.62, "RPBE": 8.52, "optB86b-vdW": 8.52}, "directions": "That barrier is for travel within the (0 0 1) plane or any equivalent.", "migration barrier in all three dimensions (an upper bound), eV": {"r²SCAN": 3.86, "PBEsol": 4.03, "RPBE": 3.65, "optB86b-vdW": 3.86}, "agreement": "r²SCAN, PBEsol, RPBE and optB86b-vdW put the migration barrier from 3.50 to 3.75 eV, a spread of 7% of r²SCAN's value."}, "rates": {"about": "Each is log₁₀ of a rate in s⁻¹, as ν exp(−E/kT) with that functional's energy. ν is 16 THz, the frequency in a sine-shaped well of the limiting hop's r²SCAN height, length and mass. That leaves out the entropy and the number of equivalent hops, which can add two or more decades, and an error of 0.1 eV is 0.75 decades at 400 °C.", "one interstitial's passages over the highest saddle": {"100 °C": {"r²SCAN": -37.4, "PBEsol": -35.9, "RPBE": -34.0, "optB86b-vdW": -34.5}, "400 °C": {"r²SCAN": -14.8, "PBEsol": -14.0, "RPBE": -13.0, "optB86b-vdW": -13.2}, "800 °C": {"r²SCAN": -4.4, "PBEsol": -3.9, "RPBE": -3.2, "optB86b-vdW": -3.4}}}, "the lowest form, in r²SCAN": {"form": "The guest lies off the sites, 1.33 Å from the nearest. Empty or shared site: C (1.3 Å from the guest). An atom of C (3.7 Å from the guest) lies off the sites, 2.14 Å from an atom of Ta.", "guest's nearest atoms' distances, Å": {"Ta": [2.34, 2.34, 2.34, 2.96, 2.96, 2.96]}, "guest's Bader charge, e": -1.97, "guest's Bader volume, Å³": 21.4, "guest's moment, μB": 0.0, "relaxation volume, Å³": 21.4, "atoms around the guest (x y z from it, Å)": "Ta -2.03 -1.17 0.00; Ta 0.00 2.34 0.00; Ta 2.03 -1.17 0.00; Ta -1.55 0.89 2.36; Ta 0.00 -1.79 2.36; Ta 1.55 0.89 2.36; Ta -1.55 0.90 -2.48; Ta 0.00 -1.79 -2.48; Ta 1.55 0.90 -2.48; C -3.20 0.00 -1.32; C -1.60 2.77 -1.32; C 1.60 -2.77 -1.32; C 1.60 2.77 -1.32; C -1.60 -2.77 -1.32; C 3.20 0.00 -1.32"}, "the highest saddle, in r²SCAN": {"on a hop in which": "an atom of C moves 2.35 Å", "guest's nearest atoms' distances, Å": {"Ta": [2.36, 2.36, 2.38, 2.88, 2.88, 3.01, 3.04]}, "guest's Bader charge, e": -1.94, "guest's Bader volume, Å³": 21.7, "guest's moment, μB": 0.0, "relaxation volume, Å³": 24.6, "atoms around the guest (x y z from it, Å)": "Ta 0.18 2.35 -0.04; Ta -1.80 -1.50 -0.31; Ta 2.14 -1.03 -0.04; Ta -1.38 0.98 2.32; Ta 0.15 -1.71 2.32; Ta -1.39 0.93 -2.50; Ta 1.71 0.97 2.32; Ta 0.50 -1.74 -2.61; Ta 1.72 0.98 -2.52; C -3.03 0.01 -1.35; C -1.43 2.81 -1.36; Ta -2.95 1.81 -0.12"}, "path": {"about": "Energies here are r²SCAN's with the quicker settings, over form A, which is the lowest with the final ones. These hops can be repeated without end, and each round advances the guest by 3.11 Å along [1 0 0] on average.", "forms": {"A": {"energy, eV": 0.0, "form": "The guest lies off the sites, 1.33 Å from the nearest. Empty or shared site: C (1.3 Å from the guest). An atom of C (3.7 Å from the guest) lies off the sites, 2.14 Å from an atom of Ta."}, "B": {"energy, eV": 1.27, "form": "The guest is on a site of C, 0.02 Å from its centre. An atom of C (2.4 Å from the guest) lies off the sites, 2.23 Å from an atom of Ta."}, "C": {"energy, eV": 0.79, "form": "The guest lies off the sites, 1.37 Å from the nearest. Empty or shared sites: C (1.4 Å from the guest), Ta (1.7 Å from the guest), C (3.3 Å from the guest). An atom of Ta (2.4 Å from the guest) lies off the sites, 2.25 Å from an atom of C. An atom of C (3.7 Å from the guest) lies off the sites, 2.13 Å from an atom of Ta. An atom of C (4.7 Å from the guest) lies off the sites, 2.14 Å from an atom of Ta."}, "D": {"energy, eV": 1.92, "form": "The guest is on a site of C, 0.59 Å from its centre. Empty or shared site: C (2.5 Å from the guest). An atom of C (2.4 Å from the guest) lies off the sites, 2.16 Å from an atom of Ta. An atom of C (3.5 Å from the guest) lies off the sites, 2.1 Å from an atom of Ta."}}, "hops": [{"from": "B", "to": "A", "in which": "the guest moves 1.35 Å", "top, eV": 1.42}, {"from": "A", "to": "C", "in which": "an atom of C moves 2.35 Å", "top, eV": 3.69}, {"from": "C", "to": "D", "in which": "the guest moves 1.49 Å", "top, eV": 2.07}, {"from": "D", "to": "D", "in which": "the guest moves 1.93 Å", "top, eV": 2.58}, {"from": "D", "to": "C", "in which": "the guest moves 1.49 Å", "top, eV": 2.07}, {"from": "C", "to": "A", "in which": "an atom of C moves 2.35 Å", "top, eV": 3.69}, {"from": "A", "to": "B", "in which": "the guest moves 1.35 Å", "top, eV": 1.42}]}, "run_times": ["r²SCAN relaxation of the perfect supercell, in our DFT code (108 atoms): 64 s on 16 vCPUs (AMD EPYC).", "r²SCAN single points at the full cutoff, on the fine mesh with a search for lower electronic states, and on the coarse mesh, in our DFT code (108 atoms): 375 s on 32 vCPUs (AMD EPYC).", "single points in PBEsol, RPBE, optB86b-vdW, in our DFT code (108 atoms): 182 s on 8 vCPUs (Intel Xeon).", "relaxations of a reference crystal or molecule in each functional, in our DFT code, 8 runs (1 to 8 atoms): 9 to 325 s each on 8 vCPUs (AMD EPYC, Intel Xeon).", "a search for forms and paths with the learned potential PET-OMat-S 1.0, which only proposes structures, 2 runs (109 atoms): 1,607 to 1,613 s each on 8 vCPUs (AMD EPYC).", "a stretch of the search for the lowest path, which is many r²SCAN relaxations and elastic bands, in our DFT code, 7 runs (109 atoms): 2,203 to 3,593 s each on 16 vCPUs (AMD EPYC, Intel Xeon).", "a search for forms and paths with the learned potential PET-MAD-S 1.6, which only proposes structures (109 atoms): 4,553 s on 8 vCPUs (AMD EPYC).", "a stretch of the search for the lowest path, which is many r²SCAN relaxations and elastic bands, in our DFT code (109 atoms): 134 s on one H100.", "r²SCAN single points at the full cutoff, on the fine mesh with a search for lower electronic states, and on the coarse mesh, in our DFT code, 4 runs (109 atoms): 39 to 50 s each on one H100.", "single points in PBEsol, RPBE, optB86b-vdW, in our DFT code (109 atoms): 32 s on one H100."]}